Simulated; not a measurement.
{"formula": "Pd5Pt2Cu", "space_group": "Immm", "property": "magnetic ground state among collinear orders", "method": {"name": "r²SCAN", "program": "dft", "known_error": "On metals with no moment on V to Ni or in an f shell in our tests, it told rightly whether a magnet has a net moment or is an antiferromagnet in 4 of 7, gave moments to 7 of 18 that have no magnetic order, and made weak magnets' moments several times too large. Its competing phases and elements may have used any of our builds. Put on one zero, their energies agreed within 0.13 meV per atom in nine of ten, but about one magnetic run in fifty ended in another state."}, "notes": ["The values leave out spin–orbit coupling."], "caution": "Some of these results are doubtful; see the notes after them.", "values": {"magnetic_order": "none", "kind_of_order_is_decided_in_this_method": true, "net_moment_μB_per_formula_unit": 0.0}, "structure": {"cell": {"a": 5.493, "b": 5.502, "c": 7.74}, "sites": [["Pd", "2a", 0, 0, 0], ["Pd", "8k", 0.25, 0.25, 0.25], ["Pt", "2c", 0.5, 0.5, 0], ["Pt", "2d", 0.5, 0, 0.5], ["Cu", "2b", 0, 0.5, 0.5]], "relaxed_in": "r²SCAN", "starting_structure": "a guess, made by putting other elements into another crystal's structure, and relaxing or resizing it with learned potentials"}, "ground_state": {"method": "r²SCAN", "program": "dft", "energy_above_hull_meV_per_atom": 0}, "notes_on_the_results": {"notes": ["Learned potentials relaxed some other structures of this formula and put them higher, and DFT didn't calculate them, so one may still be lower.", "Weak moments appear on a coarse mesh of k-points, but not on the finest."]}}